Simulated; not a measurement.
{"formula": "Sc2GeTe", "space_group": "P6_3/mmc", "property": "pair of antisites", "of": {"defect": "Ge and Te on each other's sites", "charge": 0}, "method": {"name": "r²SCAN supercell, relaxed in a fixed cell", "program": "dft", "known_error": "It wasn't checked against measurement; in our tests larger cells changed it by up to 0.52 eV, and may change it by more where the two atoms aren't neighbours or leave their sites."}, "notes": ["Two nearby atoms of unlike elements, from among Ge, Sc and Te, were exchanged in a supercell of 56 atoms that repeats every 10.6 Å, and all atoms were relaxed in the fixed cell.", "The values leave out spin–orbit coupling."], "caution": "The crystal's structure or ground state is in some doubt; see the notes after the results.", "structure": {"cell": {"a": 4.018, "c": 13.396}, "sites": [["Sc", "4f", "1/3", "2/3", 0.6078], ["Ge", "2a", 0, 0, 0], ["Te", "2c", "1/3", "2/3", 0.25]], "relaxed_in": "r²SCAN", "starting_structure": "a guess, made by putting other elements into another crystal's structure, and relaxing or resizing it with learned potentials"}, "values": {"energy_to_exchange_two_nearby_atoms_eV": 0.98}, "ground_state": {"method": "r²SCAN", "program": "dft", "energy_above_hull_meV_per_atom": 0, "magnetic_order": "none"}, "notes_on_the_results": {"notes": ["The cheapest pair that stays exchanged is Ge–Te (4.07 Å), whose exchange takes 0.98 eV.", "The mean distance to the atoms that were nearest to each site goes from 2.73 to 2.90 Å with Te on Ge's site (6 Sc) and from 3.00 to 2.85 Å with Ge on Te's site (6 Sc).", "A learned potential (PET-OMat) gave DFT its first guesses, and found no other low minimum by pushing the atoms around this pair, leaving aside any in which it goes back. Also relaxed: Ge–Sc (4.86 Å), 6.42 eV higher. Ge–Sc (2.73 Å) doesn't count, since on relaxing one of the two atoms goes back to its own site. A further pair was relaxed only with that potential, which puts Sc–Te (3.00 Å) higher, though it can misrank them.", "The remaining notes are on the crystal's structure and ground state.", "Learned potentials relaxed some other structures of this formula and put them higher, and DFT didn't calculate them, so one may still be lower."]}, "run_times": {"this_property": ["The learned potential PET-OMat, relaxations of a supercell with an antisite pair, 2 runs (56 atoms): 23 s (3 defect positions) and 46 s (1 defect position) on 16 vCPUs.", "r²SCAN relaxation in a fixed cell, 7 runs (56 atoms, 18 k-points): from 63 s (4 steps) to 10 min (spin-polarised, 6 steps) on 16 vCPUs (Intel Xeon), summing to 23 min.", "r²SCAN single point, 9 runs (56 atoms): from 2.5 min to 11 min (both of those: 18 k-points, spin-polarised) on 16 vCPUs (Intel Xeon), summing to 63 min.", "r²SCAN single point, 2 runs (8 atoms): 12 s (126 k-points) and 39 s (1,260 k-points) on 4 vCPUs (Intel Xeon).", "r²SCAN single point (56 atoms, 180 k-points, spin-polarised): 24 min on 32 vCPUs (Intel Xeon).", "Together these used 36 vCPU-hours.", "Its runs, timed or not, include those on the perfect crystal."]}}